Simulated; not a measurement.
{"series": "Adsorption of TaCl5 on Si(111)", "what_changes": "how the surface is ended", "about": "These values are gathered from the members' own records, and the series may have further members that aren't given here. A pair of members is compared in the methods that have both. The methods disagree on it if two put it in opposite orders, each by more than any stated margin, and it's otherwise too close to tell if one is within that margin. Signs are counted likewise. A percentage is null where the mean size is within the margin. Agreement between methods doesn't show that they're right.", "quantities": [{"quantity": "adsorption energy, in eV", "methods_and_checks": ["Plane-wave PAW DFT, with one adsorbate in a periodic slab's cell. A learned potential proposed the poses, r²SCAN+rVV10 relaxed the best, and the other functionals took its lowest structure, which they relaxed again on metals and left as it was elsewhere, so another form may be lower in them. Each value is for the lowest structure found in which the adsorbate stays whole, counted from the clean slab and the free adsorbate, and is negative for binding. A member that reacted in every start, or in effect in its lowest structure, is missing. Reactions weren't searched for and no barrier was calculated, so a member with no remark on a lower product may be only metastable too. Members can also differ in their cell, as each one's coverage shows, and unlike surfaces in their slab's thickness and in how fully they're ended."], "members": [{"member": "Si(111), with one CH₃ on each top Si atom", "note": "0.9 per nm²; no bond to the surface; its class is unchecked against measurements; its own record has a doubt", "r²SCAN+rVV10": -0.41, "rev-vdW-DF2": -0.35, "RPBE-D3": -0.39, "HSE06-D3": -0.49}, {"member": "Si(111), with one Cl on each top Si atom", "note": "0.9 per nm²; no bond to the surface; its class is unchecked against measurements", "r²SCAN+rVV10": -0.36, "rev-vdW-DF2": -0.32, "RPBE-D3": -0.33, "HSE06-D3": -0.47, "ωB97M-V": -0.41}, {"member": "Si(111), with one H on each top Si atom", "note": "0.9 per nm²; Ta partly bonded to the surface's H at 2.32 Å; its class is unchecked against measurements", "r²SCAN+rVV10": -0.39, "rev-vdW-DF2": -0.4, "RPBE-D3": -0.42, "HSE06-D3": -0.66, "ωB97M-V": -0.49}], "agreement": {"margin": 0.05, "all methods": {"on_each_member's_sign": {"agree": 3, "disagree": 0}, "on_each_pair's_order": {"agree": 0, "disagree": 0, "too_close_to_tell": 3}}, "rev-vdW-DF2 against r²SCAN+rVV10": {"on_each_member's_sign": {"agree": 3, "disagree": 0}, "on_each_pair's_order": {"agree": 0, "disagree": 0, "too_close_to_tell": 3}, "mean_difference": 0.03, "mean_absolute_difference_as_percent_of_the_mean_size": 9.5, "mean_absolute_difference_in_changes_between_members_as_percent_of_their_mean_size": null}, "RPBE-D3 against r²SCAN+rVV10": {"on_each_member's_sign": {"agree": 3, "disagree": 0}, "on_each_pair's_order": {"agree": 0, "disagree": 0, "too_close_to_tell": 3}, "mean_difference": 0.00667, "mean_absolute_difference_as_percent_of_the_mean_size": 6.9, "mean_absolute_difference_in_changes_between_members_as_percent_of_their_mean_size": null}, "HSE06-D3 against r²SCAN+rVV10": {"on_each_member's_sign": {"agree": 3, "disagree": 0}, "on_each_pair's_order": {"agree": 0, "disagree": 0, "too_close_to_tell": 3}, "mean_difference": -0.153, "mean_absolute_difference_as_percent_of_the_mean_size": 39.7, "mean_absolute_difference_in_changes_between_members_as_percent_of_their_mean_size": null}, "ωB97M-V against r²SCAN+rVV10": {"on_each_member's_sign": {"agree": 2, "disagree": 0}, "on_each_pair's_order": {"agree": 0, "disagree": 0, "too_close_to_tell": 1}, "mean_difference": -0.075, "mean_absolute_difference_as_percent_of_the_mean_size": 20.0, "mean_absolute_difference_in_changes_between_members_as_percent_of_their_mean_size": null}}}]}